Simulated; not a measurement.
{"reaction": "NiCl2 + GeH3 → NiCl + GeH3Cl", "what": "Abstraction in the gas: GeH3 takes Cl from Ni.", "about": "One reaction of two uncharged molecules in the gas. The first is a precursor for atomic layer or chemical vapour deposition, a fragment of one or the product of its earlier exchanges, and the other a co-reactant, etchant, by-product or radical that it may meet. Such reactions run where doses overlap, and are only analogues of those on a surface. The reaction was listed by rule, so the same pair may react faster in another way, and its molecules may never have been made. Each is taken as a monomer, though some, such as BH3 and many of Al's, dimerise. Formulas show which atoms are joined, and no multiple bonds.", "method": {"program": "PySCF 2.15.1, in Gaussian basis sets with density fitting. Elements beyond Kr have scalar-relativistic core potentials, and lighter ones no relativity.", "search": "The learned potential OrbMol-v2 searched each molecule's shapes, conformers and spins. It sought the path from random guesses with the bonds half made, and by drawing the free molecules together, and followed each saddle down on both sides. Isomers of one complex are taken to interconvert freely.", "structures": "The lowest few forms of each molecule and the lowest path's saddles were relaxed in ωB97X-D3(BJ), in def2-TZVP with def2-SVP on C and H. So were that path's intermediates, and the reactants' complex and the deepest one where the potential binds them by over 34 kJ/mol, in one whole spin. That functional also gave the harmonic vibrations (by finite differences), the dipoles, the Mayer bond orders and the Hirshfeld charges, whose free atoms are spherical, spin-restricted Hartree–Fock ones.", "energies": "Single points on those structures in def2-TZVPD, with no counterpoise correction. ωB97M-V is the main method, and each molecule has the spin that is lowest in it. Open shells are unrestricted, and so is a singlet saddle, pair's complex or molecule with a partly filled d shell, where ωB97X-D3(BJ) finds that lower. Those states were tested for stability only in that functional, from which the others start. The d⁰ molecules of Cr, Ru and Os were tested too, unless a doubt says otherwise, but are taken as open shells only where all four functionals prefer that by 8 kJ/mol or more, since exact exchange favours it. Other singlet molecules are restricted and untested. r²SCAN has no exact exchange, and usually puts barriers too low. Spin–orbit coupling is left out, but for the levels of free O, OH and halogen atoms, which are from separate first-order PBE0 runs in our DFT code.", "CCSD(T)": "On restricted Hartree–Fock orbitals with a frozen core, in def2-TZVPP, plus MP2's change on going to def2-QZVPP. It isn't extrapolated to a complete basis. Transition metals' outer s and p shells, and the d shells of Ga to Br and In to I, are correlated in these valence bases with no counterpoise correction, which overbinds their saddles and complexes (by up to 26 kJ/mol, or 39%, in a few tests in MP2).", "thermal_terms": "Ideal gases at 1 bar, of rigid rotors with unscaled harmonic vibrations, each in one conformer. The entropy of modes under about 100 cm⁻¹ is damped by Grimme's formula. All the methods share these terms.", "rates": "Transition-state theory from the free reactants over each saddle, with Eckart's tunnelling. That is in series with their meeting, as hard spheres 5 Å across, and with the products' parting, by detailed balance with such a meeting (or for a single product, with its falling apart at kT/h). They're forward rates, in the limit of high pressure, with any complex in a steady state. An error of 10 kJ/mol changes one eightfold at 300 °C. The shared entropies' error can be tenfold too, and isn't in the spread."}, "known_errors": ["Against measurements on small molecules, ωB97M-V missed three of our five marks. Its reaction enthalpies are off by 7 kJ/mol on average (8%) in 27 cases with no transition metal, which passed, and by 20 (24%) in 14 with one, which missed. Its 16 rates of abstraction are off threefold on average, which passed. Its 12 other rates are off twentyfold, and their changes between like cases by 106%, which missed. The worst are its only two of transition metals: Ti(NMe2)4 with NH3 is ten million times too slow, for no known reason, and Fe(CO)4 with H2, which changes spin, 20,000 times too fast. Its 20 activation energies are off by 7 kJ/mol (42%), which missed. In that order CCSD(T), which lacks that Ti case, is off by 6%, 16%, elevenfold, eightfold and 21%. Four more cases have no calculated rate. Nearly all the rates are of silanes and germanes, and none is of Mo, W, Ru, Rh or Ir, nor of an exchange between centres, a silylation, an addition to an oxo or a transfer of O.", "In 47 random cases with a rate, most of them small, a separate search from other random starts gave one over ten times higher in 1 (2%), by 300,000 times, and over ten times lower in 2.", "DFT refines only the potential's lowest saddle for a stage, unless that fails. "], "molecules": {"NiCl2": {"spin": "triplet", "reacting_bonds": ["Ni–Cl 2.07 Å, order 1.15"], "charges_e": ["Ni +0.41"], "dipole_D": 0.01, "symmetry_number": 2}, "GeH3": {"spin": "doublet", "dipole_D": 0.02, "symmetry_number": 3}, "NiCl": {"spin": "doublet", "charges_e": ["Ni +0.33"], "dipole_D": 5.6, "symmetry_number": 1}, "GeH3Cl": {"spin": "singlet", "reacting_bonds": ["Ge–Cl 2.15 Å, order 1.01"], "charges_e": ["Ge +0.33"], "dipole_D": 2.04, "symmetry_number": 3}}, "reaction_enthalpy_at_298_K_kJ_mol": {"ωB97M-V": -61.1, "PW6B95-D3(BJ)": -57.7, "PBE0-D3(BJ)": -45.1, "r²SCAN-D4": 0.5, "CCSD(T)": -45.4, "range": "61.6 kJ/mol, 147% of their mean size", "signs": "too near zero to tell"}, "of_which_zero_point_kJ_mol": 8.0, "reaction_entropy_at_298_K_J_mol_K": -7.8, "ωB97M-V_reaction_free_energy_at_1_bar_kJ_mol": {"100 °C": -58.6, "200 °C": -58.4, "300 °C": -58.2, "400 °C": -58.0}, "paths": [{"whole_spin": "doublet", "tries": 100, "path": "The lowest found. A lower one may exist.", "stages": [{"saddle_between": "the reactants' complex and an intermediate with both the old and the new bonds, by descents in DFT", "imaginary_mode_cm-1": "66i", "enthalpy_over_the_free_reactants_at_298_K_kJ_mol": {"ωB97M-V": -148.4, "PW6B95-D3(BJ)": -155.5, "PBE0-D3(BJ)": -150.9, "r²SCAN-D4": -156.3, "CCSD(T)": -166.7, "range": "18.3 kJ/mol, 12% of their mean size", "signs": "agree"}, "of_which_zero_point_kJ_mol": 9.6, "entropy_at_298_K_J_mol_K": -146.5, "parting": ["Ni–Cl 2.09 Å, order 0.87"], "forming": ["Ge–Cl 2.70 Å, order 0.30"], "other_bonds_between_the_two": ["Ni–Ge 2.37 Å, order 0.57"], "charge_on_the_first_reactants_atoms_e": -0.24, "spin_on_them": 1.09, "structure_Å": "Ni 0.00 0.00 0.00; Cl 0.95 1.29 1.34; Cl -0.84 -1.43 -1.26; Ge 1.55 -1.33 1.20; H 0.49 -2.30 1.74; H 2.51 -0.88 2.30; H 2.31 -1.80 -0.05"}, {"no_barrier": "On the potential the free products can fall together into an intermediate with both the old and the new bonds with no barrier. ωB97X-D3(BJ) single points at 17 places on that approach, from +0 to -117 kJ/mol over those molecules in their lowest spins, show none over 4 kJ/mol, though one between two of them wouldn't show, and that functional and basis tend to bind more than ωB97M-V does."}], "lowest_complexes_found": [{"what": "the products' complex", "enthalpy_over_the_free_reactants_at_298_K_kJ_mol": {"ωB97M-V": -159.9, "PW6B95-D3(BJ)": -165.4, "PBE0-D3(BJ)": -156.9, "r²SCAN-D4": -143.3, "range": "22.1 kJ/mol, 14% of their mean size", "signs": "agree"}, "entropy_at_298_K_J_mol_K": -136.7, "parting": ["Ni–Cl 2.37 Å, order 0.39"], "forming": ["Ge–Cl 2.19 Å, order 0.82"], "other_bonds_between_the_two": ["Ni–Ge 2.41 Å, order 0.43", "Ni–H 1.67 Å, order 0.34"], "charge_on_the_first_reactants_atoms_e": -0.34, "spin_on_them": 0.98}, {"what": "an intermediate with both the old and the new bonds", "enthalpy_over_the_free_reactants_at_298_K_kJ_mol": {"ωB97M-V": -158.7, "PW6B95-D3(BJ)": -159.8, "PBE0-D3(BJ)": -151.3, "r²SCAN-D4": -128.5, "range": "31.3 kJ/mol, 21% of their mean size", "signs": "agree"}, "entropy_at_298_K_J_mol_K": -132.8, "parting": ["Ni–Cl 2.20 Å, order 0.53"], "forming": ["Ge–Cl 2.25 Å, order 0.73"], "other_bonds_between_the_two": ["Ni–Ge 2.80 Å, order 0.17"], "charge_on_the_first_reactants_atoms_e": -0.29, "spin_on_them": 1.01}, {"what": "the reactants' complex", "enthalpy_over_the_free_reactants_at_298_K_kJ_mol": {"ωB97M-V": -149.0, "PW6B95-D3(BJ)": -156.2, "PBE0-D3(BJ)": -152.3, "r²SCAN-D4": -164.3, "range": "15.3 kJ/mol, 10% of their mean size", "signs": "agree"}, "entropy_at_298_K_J_mol_K": -132.5, "parting": ["Ni–Cl 2.08 Å, order 0.96"], "forming": ["Ge–Cl 3.07 Å, order 0.12"], "other_bonds_between_the_two": ["Ni–Ge 2.34 Å, order 0.64"], "charge_on_the_first_reactants_atoms_e": -0.22, "spin_on_them": 1.12}]}], "rates": {"°C": [100, 200, 300, 400], "log10_rate_constant_cm3_per_molecule_and_s": {"ωB97M-V": [-9.5, -9.4, -9.4, -9.4], "PW6B95-D3(BJ)": [-9.5, -9.4, -9.4, -9.4], "PBE0-D3(BJ)": [-9.5, -9.4, -9.4, -9.4], "r²SCAN-D4": [-10.1, -10.0, -9.9, -9.8], "CCSD(T)": [-9.5, -9.4, -9.4, -9.4], "range": [0.6, 0.6, 0.5, 0.4]}, "ωB97M-V_log10_chance_per_collision": [0.0, 0.0, 0.0, 0.0], "ωB97M-V_limited_at_300_°C_by": "the reactants' meeting, so this is only a ceiling, and the need to line up can make the real rate far lower", "ωB97M-V_tunnelling_factor_at_the_highest_saddle": [1.0, 1.0, 1.0, 1.0]}, "doubts": ["Some of these results are doubtful; see the notes after them."], "notes_on_the_results": {"doubts": ["Its highest saddle lies below the free reactants in electronic energy, where transition-state theory overstates the rate."]}, "run_times": ["search over shapes, conformers and spins, with the learned potential OrbMol-v2, 4 runs (2 to 5 atoms): 10 to 12 s each on 4 vCPUs (AMD EPYC, Intel Xeon).", "ωB97X-D3(BJ) relaxations and vibrations, and single points in four functionals, in PySCF, 2 runs (2 to 3 atoms): 50 to 596 s each on 16 vCPUs (AMD EPYC).", "ωB97X-D3(BJ) relaxations and vibrations, and single points in four functionals, in PySCF, 2 runs (4 to 5 atoms): 32 to 82 s each on 4 vCPUs (AMD EPYC).", "search for a reaction's path, with the learned potential OrbMol-v2 (7 atoms): 107 s on 16 vCPUs (AMD EPYC).", "ωB97X-D3(BJ) single points along a path, and a saddle search from its top, in PySCF (7 atoms): 4,386 s on 8 vCPUs (Intel Xeon).", "ωB97X-D3(BJ) single points along a path, in PySCF (7 atoms): 1,984 s on 8 vCPUs (AMD EPYC).", "ωB97X-D3(BJ) relaxation of a complex, its vibrations, and single points in four functionals, in PySCF, 3 runs (7 atoms): 818 to 1,290 s each on 8 vCPUs (AMD EPYC).", "CCSD(T) in a triple-zeta basis, and MP2 in that and a quadruple-zeta one, in PySCF (7 atoms): 2,546 s on 16 vCPUs (Intel Xeon).", "CCSD(T) in a triple-zeta basis, and MP2 in that and a quadruple-zeta one, in PySCF (3 atoms): 410 s on 8 vCPUs (AMD EPYC).", "CCSD(T) in a triple-zeta basis, and MP2 in that and a quadruple-zeta one, in PySCF, 3 runs (2 to 5 atoms): 41 to 220 s each on 4 vCPUs (AMD EPYC)."]}